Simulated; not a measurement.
{"film": "amorphous Ga–Zn oxide (Ga:Zn = 1:2)", "defect": "one added Cl", "series": "Added Cl atoms in amorphous Ga–Zn oxide (Ga:Zn = 1:2), from site to site", "method": "Plane-wave PAW DFT in our DFT code, at the one k-point (¼, ¼, ¼) and at the film's own fixed lattice. r²SCAN found the structures, with the middle of a smooth cutoff at 330 eV in the searches and then at 540 eV. HSE06, DD-PBE0 and HISS are single points at those structures, at 510 eV. DD-PBE0 has 1/ε∞ = 0.302 of exact exchange, by the film's calculated ε∞, and HISS is a double range-separated hybrid. An even number of electrons was relaxed without spin, and then tested for a lower magnetic state in r²SCAN, but not in the hybrids. \"HSE06, relaxed\" is no single point, but has each structure converged again in HSE06. At each charge DFT relaxed starting structures about the site. Where a first round of those gave a form of the wanted sort, with an even number of electrons, a learned potential proposed more. The lowest form of that sort was taken, which needn't be the lowest in the cell. Where hops were searched, it then settled, step by step, into any lower minimum that it reaches with its charge kept, either over less than 0.2 eV or, if that minimum is no hop away, by a way no higher than its lowest hop. The film wasn't annealed about it. Only the ion Cl⁻ was searched, between the film's atoms or in the place of an O that it pushes out. The first starts lay within about 3.5 Å of the chosen O, and were followed wherever they relaxed to. A hop moves the defect by over 1.5 Å, or changes which anions are bonded to each other. It keeps its charge all the way, and in r²SCAN has a barrier back of at least 0.15 eV. Ways on which the charge leaves for a band weren't aimed at, and don't count. A move of under 2.5 Å counts only if the ion both loses a metal and gains one. Changing places with an O was hardly searched. A hop may only cross the void that it's in, and leaving that can take several times as much, so the lowest doesn't show how mobile it is. A hop's barrier is r²SCAN's highest saddle over the start, with no zero-point energy or correction for images. Where it has several, those within 0.1 eV of that one were tested too, and some lower ones, as where its prefactor is large. Its rate adds the waiting time over any of them that lengthens the wait by a quarter or more in some method. An untested one may still be the slowest. A rate is along that one way, and counts no time in any minimum but the start. A hop's end may fall further. A single hop may be undone, so these aren't the activation energies of diffusion. Climbing-image nudged elastic bands (NEBs) ran towards the likeliest neighbouring minima. A saddle was sought at each hump, and any that converged was relaxed down both sides, until saddles, or NEBs with no hump, joined the two ends, or a few rounds had run. The lowest hops found are given, with each sort of end in turn. Rates are from harmonic transition-state theory with quantum modes and no thermal expansion, times Skodje and Truhlar's tunnelling factor for a parabolic barrier. A prefactor is one saddle's rate divided by exp(−barrier/kT), so it includes the zero-point energy, which the barrier leaves out. Every method's rate has r²SCAN's prefactor, in which any other mode within 15 cm⁻¹ of zero counts as 15. The modes are the whole cell's, at the lower cutoff. Structures and charges are r²SCAN's. A way that was still unjoined after a few rounds of NEBs was dropped, unless those put it under every joined hop, in which case more were run. In, Ga and Zn count as bonded to O, F or N within 2.65, 2.35 and 2.5 Å, and to Cl within 0.35 more. Two anions are bonded within 2.1 Å, or 2.3 with Cl. A metal's count of O leaves out an added O₂. Its bond to O is broken or made if it passes that length by 0.15 Å on both sides.", "film's_making": "The film is modelled by 7 cubic, periodic and stoichiometric cells of 156 atoms, with no surface and no hydrogen of their own. A learned potential cooled each from a melt, at 30 K/ps from 1,900 to 700 K, at no pressure. Most compositions were cooled more slowly, but those like this one then tend to crystallise. 1 more of this film's cells was dropped for beginning to crystallise. r²SCAN relaxed the cells to zero pressure, though a cube keeps a shear stress of about 1 GPa, and aged them: it put a vacancy (neutral, and +2) or a proton at each O, or a hydride beside each metal atom, relaxed, undid that and relaxed again, and kept any form that was over 0.04 eV lower with no O–O or metal–metal bond. A wider search can still find lower ones. A sputtered or ALD film isn't made so, and its structure may differ.", "known_errors": "At 14 sites of seven such defects in two compositions, r²SCAN's search was repeated with about twice the starts and paths. Two, of F and Cl in an O's place, found lower starts and hadn't ended. Of the others' 14 lowest barriers, eight stayed within 0.05 eV, and six fell, by 3 to 23%, so a lower hop is often missed. Converged again in cells four times as large, in r²SCAN at the lower cutoff, 13 barriers moved by 0.06 eV (root mean square; 4% of their mean), and one of them by about 20%. Another, which moves 26 atoms, didn't converge there. At the same structures, 94 r²SCAN barriers, none of them O₂'s, differed in VASP by 0.05 eV (root mean square; 4% of their mean), and the oxide ion's by 9%. Against the RPA at the same structures, 131 barriers of F, Cl, N₂ and the oxide ion differed by 8% in r²SCAN, 4% in HSE06, 5% in DD-PBE0 and 14% in HISS (root mean squares, over their mean of 1.3 eV). These defects' prefactors weren't tested, and nor was the harmonic approximation.", "lab_check": "We know of no measured barrier or rate that is surely this defect's, so these values are unchecked.", "cell": {"atoms": "Ga24 Zn48 O84", "side_Å": 12.62, "film's_density_g/cm³": 5.14}, "site": "cell 7, site 107, an O that was chosen at random, apart from its cell's others", "charges": [{"charge": "−1", "start": {"it_is": "a chloride ion", "its_anions": [{"atom": "Cl", "its_metals_(and_how_many_O_each_has)": "Zn at 2.35 Å (3 O), Zn at 2.42 Å (4 O), Zn at 2.55 Å (4 O)", "Bader_charge_e": -0.68}]}, "search": "21 relaxations at neighbouring places, 18 NEBs and 20 saddles, some of which may be the same", "hops": [{"hop": "Cl moves to another place", "its_move_Å": 3.75, "its_metals": {"kept": "Zn", "lost": "Zn2", "gained": "GaZn"}, "saddles_on_the_way": 1, "film's_change": {"furthest_move": "Cl by 3.75 Å", "move_over_0.5_Å": "1 Cl and 1 O"}, "saddle": {"its_unstable_mode_moves_most": "Cl", "its_anions": [{"atom": "Cl", "its_metals_(and_how_many_O_each_has)": "Zn at 2.27 Å (3 O), Zn at 2.48 Å (4 O), Ga at 2.67 Å (4 O), Zn at 2.84 Å (4 O)", "Bader_charge_e": -0.68}], "atoms_within_3.5_Å_of_the_moving_Cl_xyz": "Cl 0.00 0.00 0.00; Zn -1.12 1.94 -0.35; Zn 0.19 -0.69 2.37; Ga -0.93 -0.43 -2.47; O 0.63 1.28 2.38; O 0.84 -2.30 1.32; Zn 0.54 -2.74 -0.55; O 0.42 -1.75 -2.27; O -1.59 1.26 -2.08; O -2.24 -1.57 -1.82; Ga 2.41 1.40 1.92; O 0.18 3.23 -1.04", "imaginary_wavenumber_cm⁻¹": 75}, "end": {"it_is": "a chloride ion", "its_anions": [{"atom": "Cl", "its_metals_(and_how_many_O_each_has)": "Zn at 2.51 Å (4 O), Zn at 2.59 Å (4 O), Ga at 2.67 Å (4 O)", "Bader_charge_e": -0.7}]}, "end_over_the_start_eV": {"r²SCAN": 0.67, "HSE06": 0.68, "DD-PBE0": 0.68, "HISS": 0.71, "HSE06, relaxed": 0.68}, "barrier_eV": {"r²SCAN": 1.2, "HSE06": 1.25, "DD-PBE0": 1.27, "HISS": 1.3, "HSE06, relaxed": 1.26}, "barrier's_range_across_methods": {"eV": 0.1, "percent_of_their_mean": 8}, "zero-point_change_eV": 0.0, "rates": {"100 °C": {"prefactor_THz": 8.3, "log10_of_the_rate_per_second": {"r²SCAN": -3.3, "HSE06": -4.0, "DD-PBE0": -4.2, "HISS": -4.6, "HSE06, relaxed": -4.1}, "range_in_decades": 1.3}, "250 °C": {"prefactor_THz": 8.6, "log10_of_the_rate_per_second": {"r²SCAN": 1.4, "HSE06": 0.9, "DD-PBE0": 0.7, "HISS": 0.4, "HSE06, relaxed": 0.8}, "range_in_decades": 0.9}, "400 °C": {"prefactor_THz": 8.7, "log10_of_the_rate_per_second": {"r²SCAN": 3.9, "HSE06": 3.6, "DD-PBE0": 3.5, "HISS": 3.2, "HSE06, relaxed": 3.5}, "range_in_decades": 0.7}}}, {"hop": "Cl moves to another place", "its_move_Å": 4.94, "its_metals": {"kept": "none", "lost": "Zn3", "gained": "GaZn"}, "saddles_on_the_way": 1, "film's_change": {"furthest_move": "Cl by 4.94 Å", "move_over_0.5_Å": "1 Cl, 5 O and 2 Zn", "bonds_broken": "2 Zn–O", "bonds_made": "1 Ga–O and 4 Zn–O"}, "saddle": {"its_unstable_mode_moves_most": "Cl", "its_anions": [{"atom": "Cl", "its_metals_(and_how_many_O_each_has)": "Zn at 2.40 Å (4 O), Ga at 2.44 Å (4 O)", "Bader_charge_e": -0.68}], "atoms_within_3.5_Å_of_the_moving_Cl_xyz": "Cl 0.00 0.00 0.00; Zn -0.47 -1.65 -1.68; Ga 2.15 -1.11 -0.28; O 1.10 -2.56 -0.72; Ga -1.86 2.04 0.85; O 2.55 -0.39 1.39; O -1.80 2.15 -1.01; O -2.56 0.45 1.47; O -0.38 0.14 -2.98; O -0.40 2.26 1.97; O -2.51 -0.81 -1.55; O 2.55 0.01 -1.76; Ga -2.02 0.79 -2.28; O 0.22 -0.94 3.01; Zn -3.04 -1.05 0.40; Ga 1.34 0.84 -2.85; Zn -0.46 0.80 3.27", "imaginary_wavenumber_cm⁻¹": 36}, "end": {"it_is": "a chloride ion", "its_anions": [{"atom": "Cl", "its_metals_(and_how_many_O_each_has)": "Zn at 2.22 Å (3 O), Ga at 2.54 Å (4 O)", "Bader_charge_e": -0.65}]}, "end_over_the_start_eV": {"r²SCAN": 0.94, "HSE06": 1.01, "DD-PBE0": 1.06, "HISS": 1.22, "HSE06, relaxed": 1.01}, "barrier_eV": {"r²SCAN": 1.25, "HSE06": 1.29, "DD-PBE0": 1.33, "HISS": 1.47, "HSE06, relaxed": 1.29}, "barrier's_range_across_methods": {"eV": 0.23, "percent_of_their_mean": 17}, "zero-point_change_eV": -0.06, "rates": {"100 °C": {"prefactor_THz": 13.0, "log10_of_the_rate_per_second": {"r²SCAN": -3.7, "HSE06": -4.3, "DD-PBE0": -4.9, "HISS": -6.8, "HSE06, relaxed": -4.3}, "range_in_decades": 3.1}, "250 °C": {"prefactor_THz": 10.0, "log10_of_the_rate_per_second": {"r²SCAN": 1.0, "HSE06": 0.6, "DD-PBE0": 0.2, "HISS": -1.2, "HSE06, relaxed": 0.6}, "range_in_decades": 2.2}, "400 °C": {"prefactor_THz": 8.9, "log10_of_the_rate_per_second": {"r²SCAN": 3.6, "HSE06": 3.3, "DD-PBE0": 3.0, "HISS": 1.9, "HSE06, relaxed": 3.3}, "range_in_decades": 1.7}}}], "barriers_of_the_other_hops_that_were_found,_in_r²SCAN_at_the_lower_cutoff_eV": [2.15, 3.0]}], "note_on_the_runs": "A run of rough relaxations has up to four, with the time of all and the steps of the longest.", "run_times": ["rough r²SCAN relaxations of a search, in our DFT code, 6 runs (157 atoms): 219 to 1,866 s each on 4 vCPUs (AMD EPYC, Intel Xeon).", "rough r²SCAN bands, with their saddles and descents, in our DFT code, 18 runs (157 atoms): 424 to 8,218 s each on 4 vCPUs (AMD EPYC, Intel Xeon).", "r²SCAN saddle search and single point, in our DFT code, 2 runs (157 atoms): 185 to 192 s each on 8 vCPUs (AMD EPYC).", "single points in HSE06, DD-PBE0, HISS, with the search for lower states, in our DFT code, 4 runs (157 atoms): 40 to 43 s each on one H100.", "HSE06 saddle search and single point, in our DFT code, 2 runs (157 atoms): 25 to 37 s each on one H100.", "r²SCAN relaxation and single point, in our DFT code, 2 runs (157 atoms): 151 to 152 s each on 8 vCPUs (AMD EPYC).", "HSE06 relaxation and single point, in our DFT code, 2 runs (157 atoms): 22 s each on one H100.", "the whole cell's rough r²SCAN force constants, by finite differences, in our DFT code, 3 runs (157 atoms): 171 to 183 s each on one H100."]}